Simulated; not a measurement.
{"series": "The cleavage of LiNbO3-type LiNbO3", "what_changes": "the plane", "about": "These values are gathered from the members' own records, and the series may have further members that aren't given here. A pair of members is compared in the methods that have both. The methods disagree on it if two put it in opposite orders, each by more than any stated margin, and it's otherwise too close to tell if one is within that margin. Signs are counted likewise. A percentage is null where the mean size is within the margin. Agreement between methods doesn't show that they're right.", "quantities": [{"quantity": "the lowest relaxed work of separation, in J/m²", "methods_and_checks": ["The work of separation is the energy to part the crystal at a cut, per unit area, and so is the sum of the two new faces' energies. The rigid one moves the two sides apart with no atom relaxed, and the traction is its slope with the opening. r²SCAN relaxed a member in VASP 6.6.1 (a patched build), and any other functional is a single point on its structures, strained to its own lattice but for HSE06 and r²SCAN+rVV10. On the cases calculated so far, the main method missed its check against published measurements, most of them taken from abstracts or at second hand: Griffith's toughness was off by 31% (0.18 MPa√m) at the median of 37 measured planes of brittle crystals, and too low in 25, and the order was right in 92% of the pairs whose measurements differ by over 30%. The plane of lowest toughness was one that is seen to cleave most readily in 36 of 47 crystals."], "members": [{"member": "(0 0 0 1)", "note": "From either of two starts, a single point for PBEsol's value kept under half the moments of the state that it repeats, so it may be another magnetic state's. From either of two starts, a single point for r²SCAN+rVV10's value kept under half the moments of the state that it repeats, so it may be another magnetic state's. The narrow slab's relaxation reaches its held middle, whose bonds changed by up to 3.1% and whose forces reach 3.2 eV/Å. So a thicker slab may give a lower work. The narrow slab relaxed without the dipole correction, though its faces' levels differ by 1.6 eV. With it its ions would move a little, and those levels with them. The cut's two faces differ, and charge or a field can pass between them through so thin a slab. The work may then depend on its thickness. The rigid cut has no gap, as is usual for a polar cut, whose work may be much lower with a stepped cut in a larger cell than was searched. The wider slab's relaxation reaches its held middle, whose bonds changed by up to 3.0% and whose forces reach 2.0 eV/Å. So a thicker slab may give a lower work. ", "r2SCAN": 2.14, "PBEsol": 1.957, "r2SCAN+rVV10": 2.54, "HSE06": 1.767}, {"member": "(1 0 -1 1)", "note": "The narrow slab's relaxation reaches its held middle, whose bonds changed by up to 3.4% and whose forces reach 0.9 eV/Å. So a thicker slab may give a lower work. Atoms over 2 Å below the narrow slab's faces moved by up to 1.9 Å, which in a metastable crystal may begin another phase. Part of the gain would then be the crystal's, and grow with the slab's thickness. The cut's two faces differ, and charge or a field can pass between them through so thin a slab. The work may then depend on its thickness. The wider slab's relaxation reaches its held middle, whose bonds changed by up to 3.7% and whose forces reach 1.3 eV/Å. So a thicker slab may give a lower work. ", "r2SCAN": 2.18, "PBEsol": 1.997, "r2SCAN+rVV10": 2.6, "HSE06": 1.841}, {"member": "(0 1 -1 2)", "note": "The clean slab's relaxation reaches its held middle, whose bonds changed by up to 2.7% and whose forces reach 1.5 eV/Å. So a thicker slab may give a lower work. The cut's two faces differ, and charge or a field can pass between them through so thin a slab. The work may then depend on its thickness. ", "r2SCAN": 1.8, "PBEsol": 1.652, "r2SCAN+rVV10": 2.19, "HSE06": 1.569}, {"member": "(1 0 -1 4)", "note": "No wider cell was searched. The clean slab's relaxation reaches its held middle, whose bonds changed by up to 4.3% and whose forces reach 4.1 eV/Å. So a thicker slab may give a lower work. Atoms over 2 Å below the clean slab's faces moved by up to 1.6 Å, which in a metastable crystal may begin another phase. Part of the gain would then be the crystal's, and grow with the slab's thickness. The cut's two faces differ, and charge or a field can pass between them through so thin a slab. The work may then depend on its thickness. The rigid cut has no gap, as is usual for a polar cut, whose work may be much lower with a stepped cut in a larger cell than was searched. ", "r2SCAN": 2.48, "PBEsol": 2.24, "r2SCAN+rVV10": 2.84, "HSE06": 2.23}, {"member": "(1 1 -2 0)", "note": "No wider cell was searched. One of the structures that were tried didn't converge, or ran out of time, so a lower one may have been missed. ", "r2SCAN": 2.38, "PBEsol": 2.23, "r2SCAN+rVV10": 2.81, "HSE06": 2.06}, {"member": "(1 0 -1 0)", "note": "No wider cell was searched. A trial of moments didn't converge, so a lower magnetic state may have been missed. One of the structures that were tried didn't converge, or ran out of time, so a lower one may have been missed. The clean slab's relaxation reaches its held middle, whose bonds changed by up to 4.8% and whose forces reach 0.9 eV/Å. So a thicker slab may give a lower work. The cut's two faces differ, and charge or a field can pass between them through so thin a slab. The work may then depend on its thickness. The rigid cut has no gap, as is usual for a polar cut, whose work may be much lower with a stepped cut in a larger cell than was searched. ", "r2SCAN": 2.39, "PBEsol": 2.21, "r2SCAN+rVV10": 2.81, "HSE06": 2.06}, {"member": "(0 1 -1 1)", "note": "No wider cell was searched. A trial of moments didn't converge, so a lower magnetic state may have been missed. One of the structures that were tried didn't converge, or ran out of time, so a lower one may have been missed. The clean slab's relaxation reaches its held middle, whose bonds changed by up to 5.3% and whose forces reach 2.1 eV/Å. So a thicker slab may give a lower work. The cut's two faces differ, and charge or a field can pass between them through so thin a slab. The work may then depend on its thickness. ", "r2SCAN": 2.16, "PBEsol": 1.991, "r2SCAN+rVV10": 2.57, "HSE06": 1.853}], "agreement": {"margin": 0.03, "all methods": {"on_each_member's_sign": {"agree": 7, "disagree": 0}, "on_each_pair's_order": {"agree": 16, "disagree": 0, "too_close_to_tell": 5}}, "PBEsol against r2SCAN": {"on_each_member's_sign": {"agree": 7, "disagree": 0}, "on_each_pair's_order": {"agree": 16, "disagree": 0, "too_close_to_tell": 5}, "mean_difference": -0.179, "mean_absolute_difference_as_percent_of_the_mean_size": 8.1, "mean_absolute_difference_in_changes_between_members_as_percent_of_their_mean_size": 12.9}, "r2SCAN+rVV10 against r2SCAN": {"on_each_member's_sign": {"agree": 7, "disagree": 0}, "on_each_pair's_order": {"agree": 16, "disagree": 0, "too_close_to_tell": 5}, "mean_difference": 0.404, "mean_absolute_difference_as_percent_of_the_mean_size": 18.2, "mean_absolute_difference_in_changes_between_members_as_percent_of_their_mean_size": 10.5}, "HSE06 against r2SCAN": {"on_each_member's_sign": {"agree": 7, "disagree": 0}, "on_each_pair's_order": {"agree": 18, "disagree": 0, "too_close_to_tell": 3}, "mean_difference": -0.307, "mean_absolute_difference_as_percent_of_the_mean_size": 13.8, "mean_absolute_difference_in_changes_between_members_as_percent_of_their_mean_size": 22.7}}}, {"quantity": "the rigid work of separation, in J/m²", "methods_and_checks": ["The work of separation is the energy to part the crystal at a cut, per unit area, and so is the sum of the two new faces' energies. The rigid one moves the two sides apart with no atom relaxed, and the traction is its slope with the opening. r²SCAN relaxed a member in VASP 6.6.1 (a patched build), and any other functional is a single point on its structures, strained to its own lattice but for HSE06 and r²SCAN+rVV10. On the cases calculated so far, the main method missed its check against published measurements, most of them taken from abstracts or at second hand: Griffith's toughness was off by 31% (0.18 MPa√m) at the median of 37 measured planes of brittle crystals, and too low in 25, and the order was right in 92% of the pairs whose measurements differ by over 30%. The plane of lowest toughness was one that is seen to cleave most readily in 36 of 47 crystals."], "members": [{"member": "(0 0 0 1)", "note": "From either of two starts, a single point for PBEsol's value kept under half the moments of the state that it repeats, so it may be another magnetic state's. From either of two starts, a single point for r²SCAN+rVV10's value kept under half the moments of the state that it repeats, so it may be another magnetic state's. The narrow slab's relaxation reaches its held middle, whose bonds changed by up to 3.1% and whose forces reach 3.2 eV/Å. So a thicker slab may give a lower work. The narrow slab relaxed without the dipole correction, though its faces' levels differ by 1.6 eV. With it its ions would move a little, and those levels with them. The cut's two faces differ, and charge or a field can pass between them through so thin a slab. The work may then depend on its thickness. The rigid cut has no gap, as is usual for a polar cut, whose work may be much lower with a stepped cut in a larger cell than was searched. The wider slab's relaxation reaches its held middle, whose bonds changed by up to 3.0% and whose forces reach 2.0 eV/Å. So a thicker slab may give a lower work. ", "r2SCAN": 6.58, "PBEsol": 6.2, "r2SCAN+rVV10": 6.97}, {"member": "(1 0 -1 1)", "note": "The narrow slab's relaxation reaches its held middle, whose bonds changed by up to 3.4% and whose forces reach 0.9 eV/Å. So a thicker slab may give a lower work. Atoms over 2 Å below the narrow slab's faces moved by up to 1.9 Å, which in a metastable crystal may begin another phase. Part of the gain would then be the crystal's, and grow with the slab's thickness. The cut's two faces differ, and charge or a field can pass between them through so thin a slab. The work may then depend on its thickness. The wider slab's relaxation reaches its held middle, whose bonds changed by up to 3.7% and whose forces reach 1.3 eV/Å. So a thicker slab may give a lower work. ", "r2SCAN": 4.66, "PBEsol": 4.38, "r2SCAN+rVV10": 5.07}, {"member": "(0 1 -1 2)", "note": "The clean slab's relaxation reaches its held middle, whose bonds changed by up to 2.7% and whose forces reach 1.5 eV/Å. So a thicker slab may give a lower work. The cut's two faces differ, and charge or a field can pass between them through so thin a slab. The work may then depend on its thickness. ", "r2SCAN": 2.69, "PBEsol": 2.52, "r2SCAN+rVV10": 3.05}, {"member": "(1 0 -1 4)", "note": "No wider cell was searched. The clean slab's relaxation reaches its held middle, whose bonds changed by up to 4.3% and whose forces reach 4.1 eV/Å. So a thicker slab may give a lower work. Atoms over 2 Å below the clean slab's faces moved by up to 1.6 Å, which in a metastable crystal may begin another phase. Part of the gain would then be the crystal's, and grow with the slab's thickness. The cut's two faces differ, and charge or a field can pass between them through so thin a slab. The work may then depend on its thickness. The rigid cut has no gap, as is usual for a polar cut, whose work may be much lower with a stepped cut in a larger cell than was searched. ", "r2SCAN": 4.92, "PBEsol": 4.63, "r2SCAN+rVV10": 5.29}, {"member": "(1 1 -2 0)", "note": "No wider cell was searched. One of the structures that were tried didn't converge, or ran out of time, so a lower one may have been missed. ", "r2SCAN": 4.06, "PBEsol": 3.8, "r2SCAN+rVV10": 4.46}, {"member": "(1 0 -1 0)", "note": "No wider cell was searched. A trial of moments didn't converge, so a lower magnetic state may have been missed. One of the structures that were tried didn't converge, or ran out of time, so a lower one may have been missed. The clean slab's relaxation reaches its held middle, whose bonds changed by up to 4.8% and whose forces reach 0.9 eV/Å. So a thicker slab may give a lower work. The cut's two faces differ, and charge or a field can pass between them through so thin a slab. The work may then depend on its thickness. The rigid cut has no gap, as is usual for a polar cut, whose work may be much lower with a stepped cut in a larger cell than was searched. ", "r2SCAN": 5.55, "PBEsol": 5.25, "r2SCAN+rVV10": 5.92}, {"member": "(0 1 -1 1)", "note": "No wider cell was searched. A trial of moments didn't converge, so a lower magnetic state may have been missed. One of the structures that were tried didn't converge, or ran out of time, so a lower one may have been missed. The clean slab's relaxation reaches its held middle, whose bonds changed by up to 5.3% and whose forces reach 2.1 eV/Å. So a thicker slab may give a lower work. The cut's two faces differ, and charge or a field can pass between them through so thin a slab. The work may then depend on its thickness. ", "r2SCAN": 4.31, "PBEsol": 4.07, "r2SCAN+rVV10": 4.68}], "agreement": {"margin": 0.03, "all methods": {"on_each_member's_sign": {"agree": 7, "disagree": 0}, "on_each_pair's_order": {"agree": 21, "disagree": 0}}, "PBEsol against r2SCAN": {"on_each_member's_sign": {"agree": 7, "disagree": 0}, "on_each_pair's_order": {"agree": 21, "disagree": 0}, "mean_difference": -0.274, "mean_absolute_difference_as_percent_of_the_mean_size": 5.9, "mean_absolute_difference_in_changes_between_members_as_percent_of_their_mean_size": 5.1}, "r2SCAN+rVV10 against r2SCAN": {"on_each_member's_sign": {"agree": 7, "disagree": 0}, "on_each_pair's_order": {"agree": 21, "disagree": 0}, "mean_difference": 0.381, "mean_absolute_difference_as_percent_of_the_mean_size": 8.1, "mean_absolute_difference_in_changes_between_members_as_percent_of_their_mean_size": 1.5}}}, {"quantity": "the peak of the rigid traction, in GPa", "methods_and_checks": ["The work of separation is the energy to part the crystal at a cut, per unit area, and so is the sum of the two new faces' energies. The rigid one moves the two sides apart with no atom relaxed, and the traction is its slope with the opening. r²SCAN relaxed a member in VASP 6.6.1 (a patched build), and any other functional is a single point on its structures, strained to its own lattice but for HSE06 and r²SCAN+rVV10. On the cases calculated so far, the main method missed its check against published measurements, most of them taken from abstracts or at second hand: Griffith's toughness was off by 31% (0.18 MPa√m) at the median of 37 measured planes of brittle crystals, and too low in 25, and the order was right in 92% of the pairs whose measurements differ by over 30%. The plane of lowest toughness was one that is seen to cleave most readily in 36 of 47 crystals."], "members": [{"member": "(0 0 0 1)", "note": "From either of two starts, a single point for PBEsol's value kept under half the moments of the state that it repeats, so it may be another magnetic state's. From either of two starts, a single point for r²SCAN+rVV10's value kept under half the moments of the state that it repeats, so it may be another magnetic state's. The narrow slab's relaxation reaches its held middle, whose bonds changed by up to 3.1% and whose forces reach 3.2 eV/Å. So a thicker slab may give a lower work. The narrow slab relaxed without the dipole correction, though its faces' levels differ by 1.6 eV. With it its ions would move a little, and those levels with them. The cut's two faces differ, and charge or a field can pass between them through so thin a slab. The work may then depend on its thickness. The rigid cut has no gap, as is usual for a polar cut, whose work may be much lower with a stepped cut in a larger cell than was searched. The wider slab's relaxation reaches its held middle, whose bonds changed by up to 3.0% and whose forces reach 2.0 eV/Å. So a thicker slab may give a lower work. ", "r2SCAN": 42.9, "PBEsol": 41.2, "r2SCAN+rVV10": 44.1}, {"member": "(1 0 -1 1)", "note": "The narrow slab's relaxation reaches its held middle, whose bonds changed by up to 3.4% and whose forces reach 0.9 eV/Å. So a thicker slab may give a lower work. Atoms over 2 Å below the narrow slab's faces moved by up to 1.9 Å, which in a metastable crystal may begin another phase. Part of the gain would then be the crystal's, and grow with the slab's thickness. The cut's two faces differ, and charge or a field can pass between them through so thin a slab. The work may then depend on its thickness. The wider slab's relaxation reaches its held middle, whose bonds changed by up to 3.7% and whose forces reach 1.3 eV/Å. So a thicker slab may give a lower work. ", "r2SCAN": 27.2, "PBEsol": 26.0, "r2SCAN+rVV10": 28.5}, {"member": "(0 1 -1 2)", "note": "The clean slab's relaxation reaches its held middle, whose bonds changed by up to 2.7% and whose forces reach 1.5 eV/Å. So a thicker slab may give a lower work. The cut's two faces differ, and charge or a field can pass between them through so thin a slab. The work may then depend on its thickness. ", "r2SCAN": 19.2, "PBEsol": 18.7, "r2SCAN+rVV10": 20.5}, {"member": "(1 0 -1 4)", "note": "No wider cell was searched. The clean slab's relaxation reaches its held middle, whose bonds changed by up to 4.3% and whose forces reach 4.1 eV/Å. So a thicker slab may give a lower work. Atoms over 2 Å below the clean slab's faces moved by up to 1.6 Å, which in a metastable crystal may begin another phase. Part of the gain would then be the crystal's, and grow with the slab's thickness. The cut's two faces differ, and charge or a field can pass between them through so thin a slab. The work may then depend on its thickness. The rigid cut has no gap, as is usual for a polar cut, whose work may be much lower with a stepped cut in a larger cell than was searched. ", "r2SCAN": 32.1, "PBEsol": 31.0, "r2SCAN+rVV10": 33.4}, {"member": "(1 1 -2 0)", "note": "No wider cell was searched. One of the structures that were tried didn't converge, or ran out of time, so a lower one may have been missed. ", "r2SCAN": 26.8, "PBEsol": 25.6, "r2SCAN+rVV10": 28.1}, {"member": "(1 0 -1 0)", "note": "No wider cell was searched. A trial of moments didn't converge, so a lower magnetic state may have been missed. One of the structures that were tried didn't converge, or ran out of time, so a lower one may have been missed. The clean slab's relaxation reaches its held middle, whose bonds changed by up to 4.8% and whose forces reach 0.9 eV/Å. So a thicker slab may give a lower work. The cut's two faces differ, and charge or a field can pass between them through so thin a slab. The work may then depend on its thickness. The rigid cut has no gap, as is usual for a polar cut, whose work may be much lower with a stepped cut in a larger cell than was searched. ", "r2SCAN": 36.4, "PBEsol": 35.4, "r2SCAN+rVV10": 37.6}, {"member": "(0 1 -1 1)", "note": "No wider cell was searched. A trial of moments didn't converge, so a lower magnetic state may have been missed. One of the structures that were tried didn't converge, or ran out of time, so a lower one may have been missed. The clean slab's relaxation reaches its held middle, whose bonds changed by up to 5.3% and whose forces reach 2.1 eV/Å. So a thicker slab may give a lower work. The cut's two faces differ, and charge or a field can pass between them through so thin a slab. The work may then depend on its thickness. ", "r2SCAN": 28.9, "PBEsol": 27.9, "r2SCAN+rVV10": 30.1}], "agreement": {"margin": 0.3, "all methods": {"on_each_member's_sign": {"agree": 7, "disagree": 0}, "on_each_pair's_order": {"agree": 21, "disagree": 0}}, "PBEsol against r2SCAN": {"on_each_member's_sign": {"agree": 7, "disagree": 0}, "on_each_pair's_order": {"agree": 21, "disagree": 0}, "mean_difference": -1.1, "mean_absolute_difference_as_percent_of_the_mean_size": 3.6, "mean_absolute_difference_in_changes_between_members_as_percent_of_their_mean_size": 4.4}, "r2SCAN+rVV10 against r2SCAN": {"on_each_member's_sign": {"agree": 7, "disagree": 0}, "on_each_pair's_order": {"agree": 21, "disagree": 0}, "mean_difference": 1.26, "mean_absolute_difference_as_percent_of_the_mean_size": 4.1, "mean_absolute_difference_in_changes_between_members_as_percent_of_their_mean_size": 0.6}}}, {"quantity": "Griffith's toughness at its least, in MPa√m", "methods_and_checks": ["The work of separation is the energy to part the crystal at a cut, per unit area, and so is the sum of the two new faces' energies. The rigid one moves the two sides apart with no atom relaxed, and the traction is its slope with the opening. r²SCAN relaxed a member in VASP 6.6.1 (a patched build), and any other functional is a single point on its structures, strained to its own lattice but for HSE06 and r²SCAN+rVV10. On the cases calculated so far, the main method missed its check against published measurements, most of them taken from abstracts or at second hand: Griffith's toughness was off by 31% (0.18 MPa√m) at the median of 37 measured planes of brittle crystals, and too low in 25, and the order was right in 92% of the pairs whose measurements differ by over 30%. The plane of lowest toughness was one that is seen to cleave most readily in 36 of 47 crystals."], "members": [{"member": "(0 0 0 1)", "note": "From either of two starts, a single point for PBEsol's value kept under half the moments of the state that it repeats, so it may be another magnetic state's. From either of two starts, a single point for r²SCAN+rVV10's value kept under half the moments of the state that it repeats, so it may be another magnetic state's. The narrow slab's relaxation reaches its held middle, whose bonds changed by up to 3.1% and whose forces reach 3.2 eV/Å. So a thicker slab may give a lower work. The narrow slab relaxed without the dipole correction, though its faces' levels differ by 1.6 eV. With it its ions would move a little, and those levels with them. The cut's two faces differ, and charge or a field can pass between them through so thin a slab. The work may then depend on its thickness. The rigid cut has no gap, as is usual for a polar cut, whose work may be much lower with a stepped cut in a larger cell than was searched. The wider slab's relaxation reaches its held middle, whose bonds changed by up to 3.0% and whose forces reach 2.0 eV/Å. So a thicker slab may give a lower work. ", "r2SCAN": 0.64}, {"member": "(1 0 -1 1)", "note": "The narrow slab's relaxation reaches its held middle, whose bonds changed by up to 3.4% and whose forces reach 0.9 eV/Å. So a thicker slab may give a lower work. Atoms over 2 Å below the narrow slab's faces moved by up to 1.9 Å, which in a metastable crystal may begin another phase. Part of the gain would then be the crystal's, and grow with the slab's thickness. The cut's two faces differ, and charge or a field can pass between them through so thin a slab. The work may then depend on its thickness. The wider slab's relaxation reaches its held middle, whose bonds changed by up to 3.7% and whose forces reach 1.3 eV/Å. So a thicker slab may give a lower work. ", "r2SCAN": 0.63}, {"member": "(0 1 -1 2)", "note": "The clean slab's relaxation reaches its held middle, whose bonds changed by up to 2.7% and whose forces reach 1.5 eV/Å. So a thicker slab may give a lower work. The cut's two faces differ, and charge or a field can pass between them through so thin a slab. The work may then depend on its thickness. ", "r2SCAN": 0.56}, {"member": "(1 0 -1 4)", "note": "No wider cell was searched. The clean slab's relaxation reaches its held middle, whose bonds changed by up to 4.3% and whose forces reach 4.1 eV/Å. So a thicker slab may give a lower work. Atoms over 2 Å below the clean slab's faces moved by up to 1.6 Å, which in a metastable crystal may begin another phase. Part of the gain would then be the crystal's, and grow with the slab's thickness. The cut's two faces differ, and charge or a field can pass between them through so thin a slab. The work may then depend on its thickness. The rigid cut has no gap, as is usual for a polar cut, whose work may be much lower with a stepped cut in a larger cell than was searched. ", "r2SCAN": 0.67}, {"member": "(1 1 -2 0)", "note": "No wider cell was searched. One of the structures that were tried didn't converge, or ran out of time, so a lower one may have been missed. ", "r2SCAN": 0.64}, {"member": "(1 0 -1 0)", "note": "No wider cell was searched. A trial of moments didn't converge, so a lower magnetic state may have been missed. One of the structures that were tried didn't converge, or ran out of time, so a lower one may have been missed. The clean slab's relaxation reaches its held middle, whose bonds changed by up to 4.8% and whose forces reach 0.9 eV/Å. So a thicker slab may give a lower work. The cut's two faces differ, and charge or a field can pass between them through so thin a slab. The work may then depend on its thickness. The rigid cut has no gap, as is usual for a polar cut, whose work may be much lower with a stepped cut in a larger cell than was searched. ", "r2SCAN": 0.65}, {"member": "(0 1 -1 1)", "note": "No wider cell was searched. A trial of moments didn't converge, so a lower magnetic state may have been missed. One of the structures that were tried didn't converge, or ran out of time, so a lower one may have been missed. The clean slab's relaxation reaches its held middle, whose bonds changed by up to 5.3% and whose forces reach 2.1 eV/Å. So a thicker slab may give a lower work. The cut's two faces differ, and charge or a field can pass between them through so thin a slab. The work may then depend on its thickness. ", "r2SCAN": 0.62}]}]}